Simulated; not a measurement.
{"property": "energy of slip along a plane", "host": "HfN", "host_structure": "rock-salt", "slip": "slip by 1/2[1 -1 0] on (1 1 0)", "condition": "−2% of biaxial strain", "series": ["The slip by 1/2[1 -1 0] on (1 1 0) in rock-salt HfN, by biaxial strain"], "definition": "It's the generalised stacking-fault energy: the excess over the perfect crystal, for each unit of area, as the crystal above a plane slips on that below. Its highest value is the unstable fault energy, and isn't a dislocation's Peierls barrier. On the straight path the atoms and the cell relax only along the normal. Its second half mirrors its first. No atom relaxes along the vector, and the plane keeps its smallest cell, so a lower route may exist. The strain lies in the fault's plane, and the crystal is free along the normal.", "method": "r²SCAN, with plane waves and PAW, in a leaning periodic cell of 28 atoms with no vacuum, and one slip plane in its 23 Å. The learned potential PET-MAD mapped 121 shifts, up to 1.1 Å to either side of the straight path, in the unstrained neutral crystal. It found no route over 4% lower, and r²SCAN's top fell by under 2% when it was shaken and freed sideways. The plane waves faded out smoothly about a cutoff of 510 eV, with Gaussian smearing of 0.2 eV, and energies are taken to zero width. It was relaxed on 11×8×1 k-points, and its energy is on 18×13×2. The DFT code's search for lower electronic states ran on each final structure, and included magnetic ones. PBEsol, RPBE and LDA repeated the highest points as single points on r²SCAN's structures, at 480, 480 and 480 eV. The structures were scaled by 0.995 for PBEsol, 1.011 for RPBE and 0.988 for LDA, which brings the pure host to that functional's own volume. There is no spin–orbit coupling, and no vibration or temperature. Neighbours are listed out to 2.76 Å, or to 1.22 times the nearest one's distance if that is more.", "known_errors": "The energy of slip hasn't been checked against measurements. Cells half as long again moved six curves' tops by 0.3% on average. A search on a wider grid, with about four times the points, found no lower unbroken path for any of 20 curves drawn at random. The effect of strain or of carriers hasn't been checked against measurements.", "geometry_r2SCAN": {"vector_in_the_printed_cells_ang": [3.136, 0.0, 0.0], "its_length_ang": 3.136, "gap_between_the_atomic_planes_ang": 1.625}, "straight_path": {"highest_energy_mJ_per_m2": {"r2SCAN": 1387, "PBEsol": 1500, "RPBE": 1169, "LDA": 1610}, "agreement": "The methods agree on the sign. They span 441, or 31% of their mean size.", "its_share_of_the_vector": 0.33, "steepest_slope_r2SCAN_GPa": 25.32, "curve_r2SCAN": {"share_of_the_vector": [0.083, 0.167, 0.25, 0.333, 0.417, 0.5], "energy_mJ_per_m2": [388, 1006, 1324, 1387, 1357, 1326], "restoring_stress_GPa": [24.91, 19.09, 5.91, -0.46, -1.46, 0.0], "expansion_along_the_normal_ang": [0.06, 0.19, 0.33, 0.4, 0.44, 0.44], "shortest_distance_across_the_plane_ang": ["Hf–N 2.15", "Hf–N 2.15", "Hf–N 2.16", "Hf–N 2.16", "N–Hf 2.15", "Hf–N 2.14"]}, "at_the_highest_point_r2SCAN": {"on_the_coarser_mesh_mJ_per_m2": 1439, "nearest_inequivalent_atoms": [{"element": "N", "height_ang": -2.63, "neighbours_ang": "2 Hf at 2.218, 2 Hf at 2.239, 2 Hf at 2.256", "bader_charge_e": -2.01}, {"element": "Hf", "height_ang": -2.6, "neighbours_ang": "2 N at 2.209, 2 N at 2.218, 2 N at 2.258", "bader_charge_e": 2.09}, {"element": "N", "height_ang": -1.05, "neighbours_ang": "1 Hf at 2.157, 2 Hf at 2.209, 2 Hf at 2.218", "bader_charge_e": -1.93}, {"element": "Hf", "height_ang": -1.0, "neighbours_ang": "1 N at 2.157, 2 N at 2.218, 2 N at 2.256", "bader_charge_e": 1.84}, {"element": "N", "height_ang": 1.09, "neighbours_ang": "1 Hf at 2.157, 2 Hf at 2.209, 2 Hf at 2.218", "bader_charge_e": -1.93}, {"element": "N", "height_ang": 2.67, "neighbours_ang": "2 Hf at 2.218, 2 Hf at 2.239, 2 Hf at 2.256", "bader_charge_e": -2.01}], "cell_ang": [[3.136, 0.0, 0.0], [0.0, 4.435, 0.0], [1.045, 0.0, 23.146]], "atoms_ang": ["Hf 3.136 0.000 0.791", "N 3.136 2.217 0.789", "Hf 1.568 2.217 2.420", "N 1.568 0.000 2.413", "Hf 3.136 0.000 4.026", "N 3.136 2.217 4.034", "Hf 1.568 2.217 5.655", "N 1.568 0.000 5.666", "Hf 3.136 0.000 7.303", "N 3.136 2.217 7.301", "Hf 1.568 2.217 8.926", "N 1.568 0.000 8.902", "Hf 3.136 0.000 10.524", "N 3.136 2.217 10.481", "Hf 2.613 2.217 12.573", "N 2.613 0.000 12.616", "Hf 1.045 0.000 14.171", "N 1.045 2.217 14.195", "Hf 2.613 2.217 15.794", "N 2.613 0.000 15.796", "Hf 1.045 0.000 17.442", "N 1.045 2.217 17.431", "Hf 2.613 2.217 19.072", "N 2.613 0.000 19.063", "Hf 1.045 0.000 20.677", "N 1.045 2.217 20.684", "Hf 2.613 2.217 22.306", "N 2.613 0.000 22.308"]}}, "perfect_crystal_r2SCAN": {"space_group": "Fm-3m (225)", "unstrained_cell_to_which_the_indices_refer": {"a_ang": 4.526, "b_ang": 4.526, "c_ang": 4.526, "alpha": 90.0, "beta": 90.0, "gamma": 90.0}, "bulk_modulus_at_fixed_shape_and_sites_GPa": 282, "stress_xx_yy_zz_GPa_tension_positive": [-9.1, -14.3, 0.2], "atoms": [{"element": "Hf", "neighbours_ang": "2 N at 2.217, 4 N at 2.258", "bader_charge_e": 2.01}, {"element": "N", "neighbours_ang": "2 Hf at 2.217, 4 Hf at 2.258", "bader_charge_e": -2.01}]}, "run_times": ["r²SCAN relaxation of the perfect crystal, in the DFT code (2 atoms): 21 s on 8 vCPUs (AMD EPYC).", "a search of paths of slip on the learned potential PET-MAD (16 atoms): 30 s on 16 vCPUs (Intel Xeon).", "r²SCAN single points of the perfect crystal, in the DFT code (28 atoms): 340 s on 8 vCPUs (Intel Xeon).", "r²SCAN relaxations and single points along a slip, in the DFT code, 7 runs (28 atoms): 384 to 1,091 s each on 16 vCPUs (AMD EPYC, AMD EPYC 9755, Intel Xeon).", "PBEsol search for the perfect crystal's volume, in the DFT code (2 atoms): 9 s on 8 vCPUs (AMD EPYC).", "PBEsol single points on r²SCAN's structures, in the DFT code (28 atoms): 286 s on 16 vCPUs (Intel Xeon 6975P-C).", "RPBE search for the perfect crystal's volume, in the DFT code (2 atoms): 13 s on 8 vCPUs (AMD EPYC).", "RPBE single points on r²SCAN's structures, in the DFT code (28 atoms): 257 s on 16 vCPUs (Intel Xeon 6975P-C).", "LDA search for the perfect crystal's volume, in the DFT code (2 atoms): 7 s on 8 vCPUs (AMD EPYC).", "LDA single points on r²SCAN's structures, in the DFT code (28 atoms): 388 s on 16 vCPUs (Intel Xeon 6975P-C)."]}